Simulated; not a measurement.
{"property": "how strain changes a point defect's energies", "host": "α-quartz", "formula": "SiO2", "defect": "C on a site of O paired with P on a site of Si", "symbol": "C_O–P_Si", "method": "Plane-wave PAW DFT, in a supercell of 144 sites with one k-point away from Γ, Gaussian smearing of 0.01 eV and no symmetry, at 0 K and without vibrations, dispersion or spin–orbit coupling. Each charge starts from its own lowest site, structure and spin, which a search of many sites, rebonded shapes and random moves had found in r²SCAN and HSE06, without strain and with an older build. HSE06 relaxed the atoms to 0.005 eV/Å without strain, and to 0.01 at each strain of the series. DD-r²SCAN and r²SCAN each moved the atoms again, without strain. Each method has its own lattice and elastic constants, and its cutoff's middle is 510 eV in HSE06, 570 eV in DD-r²SCAN and 570 eV in r²SCAN. DD-r²SCAN is a dielectric-dependent global hybrid on r²SCAN, whose 41.7% of exact exchange is the inverse of r²SCAN's optical permittivity. G₀W₀ gives only the slope of the host's gap, on r²SCAN's orbitals and lattice and among 4×4×2 k-points, and warned that its gap or screening isn't converged. Each relaxed cell was searched for lower electronic states, with an open shell's net spin held. A strained one starts from the unstrained structure and magnetic order, so another form may come lower under strain. Dipoles come from the stress less the perfect supercell's, averaged over the defect's own symmetry. Charged formation energies have Kumagai and Oba's correction, with r²SCAN's static permittivity and its slope in the strain. Their dipoles take the band edge's own slope, in place of the program's estimated offset.", "known_error": "Against measurements, and as a share of their mean size, HSE06 missed the volumes of 12 dopants in Si, Ge, GaAs and diamond by 20% on average, the pressure shifts of 16 levels in Si, Ge, GaAs and InP by 19%, and the traceless dipoles of 6 defects in Si and diamond by 26%, with every clear sign right. Most of those levels' shifts are largely the band's own. No other host was checked, and so no oxide or nitride.", "definitions": "Strain and stress are positive in tension. The conventional cell's a lies along x and its b in the plane of x and y, and tensors are listed as xx, yy, zz, yz, xz and xy. The elastic dipole is minus the formation energy's slope in the strain, with the atoms' chemical potentials fixed. The relaxation volume is that energy's slope in the pressure, where 1 Å³ is 6.24 meV/GPa. It's the crystal's change of volume at a fixed number of sites. An atom's listed neighbours are only its nearest, and may leave out bonds that are over about a tenth longer. A charged defect's values depend on where its electrons go, and have the Fermi level tied to the valence band's top unless they name the conduction band. Where a strain splits either edge, dipoles and slopes take its mean, while the series takes the highest valence state and the lowest conduction one. Under biaxial strain the crystal is a film on the named plane with a free face, and under uniaxial stress a bar along the named direction with free sides, both by linear elasticity. Slopes are for the printed orientation under each equivalent plane or direction. The series takes at each sign the one that lowers the energy most, as if the defect could turn. Each charge is oriented and turned by itself, so the difference of two charges' printed slopes needn't be a level's. The values hold only for the printed form and its copies under the host's symmetry. Any form on an unlike site or along an unlike bond wasn't strained, though it can lie close in energy and have slopes of the other sign.", "notes": ["In this host relaxation volumes, and the slopes that follow from them, can depend on the supercell's size. In r²SCAN a larger supercell changed 5 of 14 tested states' relaxation volumes in this host by 12 to 26%.", "A charged state's volume from the pressure series' energies is rough in this host. A level that involves a strongly relaxed state can depend on the cell. ", "By the search it can also take the charge -1 and +3, at which it wasn't strained.", "All the methods share a supercell and k-point that needn't have the host's symmetry. Where an unpaired electron has nearly equal orbitals to choose from, that can pick one or turn the dipole."], "host_crystal": {"space_group": "P3_221", "a_b_c_Å": {"HSE06": [4.982, 4.982, 5.467], "DD-r²SCAN": [4.904, 4.904, 5.392], "r²SCAN": [4.919, 4.919, 5.416]}, "volume_per_atom_Å3": {"HSE06": 13.06, "DD-r²SCAN": 12.48, "r²SCAN": 12.61}, "bulk_modulus_GPa": {"HSE06": 32, "DD-r²SCAN": 36, "r²SCAN": 38}, "elastic_constants_in_HSE06_GPa": {"C11": 87, "C12": -3, "C13": 7, "C14": 20, "C24": -20, "C33": 94, "C44": 55, "C56": 20, "C66": 45}, "band_gap_eV": {"HSE06": 7.7, "DD-r²SCAN": 10.63, "r²SCAN": 6.61}, "gap_under_pressure_meV_per_GPa": {"HSE06": 105.0, "DD-r²SCAN": 129.0, "r²SCAN": 93.1, "G₀W₀": 77.2}, "dipole_to_add_per_unit_charge_for_the_conduction_band_in_HSE06_eV": [3.5, 3.5, 3.0, 0.0, 0.0, 0.0]}, "states": [{"charge": 1, "net_spin_μB": 2, "structure_in_HSE06": {"point_group_within_0.04_Å": "1", "in_words": "One C has 1 P at 1.71 Å and 1 Si at 1.83 Å, and lies on a site of O, which in the perfect crystal has 2 neighbours at a mean 1.61 Å. One P has 3 O at 1.53 Å and 1 C at 1.71 Å, and lies 0.19 Å from a site of Si, which in the perfect crystal has 4 neighbours at a mean 1.61 Å. The largest moments, in μB, are 1.40 on C, 0.20 on P and 0.12 on Si.", "nearest_atoms_Å": ["C 0.50 -0.35 0.61", "P -0.49 0.43 -0.55", "O 0.41 1.07 -1.60", "O -1.39 1.46 0.14", "O -1.40 -0.59 -1.24", "Si 1.07 -1.86 1.48"]}, "Bader_charges_and_volumes_in_HSE06": "C -1.41 e and 21.3 Å³; P +3.77 e and 3.2 Å³; the perfect host's O -1.68 e and 18.2 Å³; the perfect host's Si +3.35 e and 2.7 Å³", "elastic_dipole_eV": {"HSE06": [-1.1, 0.5, 0.5, -2.1, 0.9, -1.9], "DD-r²SCAN": [-1.3, 0.5, 0.6, -2.5, 1.0, -1.9], "r²SCAN": [-1.1, 0.4, 0.8, -2.3, 1.1, -1.7]}, "relaxation_volume_Å3": {"HSE06": -0.4, "DD-r²SCAN": -0.6, "r²SCAN": -0.2}, "relaxation_volume_with_the_Fermi_level_at_the_conduction_band_Å3": {"HSE06": 16.4, "DD-r²SCAN": 20.1, "r²SCAN": 14.7}, "slopes_of_the_formation_energy": {"meV_per_%_of_biaxial_strain": {"(0 0 1)": {"HSE06": 7, "DD-r²SCAN": 10, "r²SCAN": 9}}, "meV_per_%_of_strain_under_uniaxial_stress": {"[1 0 0]": {"HSE06": 4, "DD-r²SCAN": 4, "r²SCAN": 4}, "[1 1 0]": {"HSE06": 23, "DD-r²SCAN": 27, "r²SCAN": 25}, "[0 1 0]": {"HSE06": -16, "DD-r²SCAN": -18, "r²SCAN": -17}}}}, {"charge": 0, "net_spin_μB": 1, "structure_in_HSE06": {"point_group_within_0.04_Å": "1", "in_words": "One C has 1 P at 1.64 Å and 1 Si at 1.77 Å, and lies 0.22 Å from a site of O, which in the perfect crystal has 2 neighbours at a mean 1.61 Å. One P has 3 O at 1.57 to 1.58 Å and 1 C at 1.64 Å, and lies on a site of Si, which in the perfect crystal has 4 neighbours at a mean 1.61 Å. The largest moments, in μB, are 0.64 on C and 0.14 on P.", "nearest_atoms_Å": ["C 0.49 -0.24 0.63", "P -0.48 0.31 -0.57", "O 0.37 0.95 -1.72", "O -1.47 -0.62 -1.36", "O -1.47 1.41 -0.04", "Si 0.99 -1.81 1.28"]}, "Bader_charges_and_volumes_in_HSE06": "C -1.99 e and 23.2 Å³; P +3.64 e and 3.8 Å³", "elastic_dipole_eV": {"HSE06": [0.0, 0.0, -0.3, -2.2, 0.6, -2.1], "DD-r²SCAN": [0.1, 0.5, 0.0, -2.4, 0.8, -2.1], "r²SCAN": [0.3, 0.4, 0.2, -2.1, 1.0, -2.0]}, "relaxation_volume_Å3": {"HSE06": -0.4, "DD-r²SCAN": 1.1, "r²SCAN": 1.3}, "slopes_of_the_formation_energy": {"meV_per_%_of_biaxial_strain": {"(0 0 1)": {"HSE06": -1, "DD-r²SCAN": -7, "r²SCAN": -7}}, "meV_per_%_of_strain_under_uniaxial_stress": {"[1 0 0]": {"HSE06": -8, "DD-r²SCAN": -10, "r²SCAN": -9}, "[1 1 0]": {"HSE06": 24, "DD-r²SCAN": 25, "r²SCAN": 23}, "[0 1 0]": {"HSE06": -17, "DD-r²SCAN": -23, "r²SCAN": -22}}}}], "levels": [{"transition": "(+1/0)", "above_the_valence_band_eV": {"HSE06": 3.24, "DD-r²SCAN": 5.08, "r²SCAN": 2.37}, "growth_of_its_distance_from_the_valence_band_meV_per_GPa": {"HSE06": 0, "DD-r²SCAN": 10, "r²SCAN": 9}, "growth_of_its_distance_from_the_conduction_band_meV_per_GPa": {"HSE06": 105, "DD-r²SCAN": 119, "r²SCAN": 84}}], "series_in_HSE06": {"hydrostatic_pressure": {"volume_change_%": [-1.5, 0.0, 1.5], "pressure_GPa": [0.52, 0.0, -0.45], "band_gap_eV": [7.754, 7.702, 7.649], "charge_+1": {"change_in_formation_energy_meV": [-2, 0, 6], "the_same_at_the_conduction_band_meV": [50, 0, -47], "mean_distance_from_C_to_its_1_nearest_P_Å": [1.711, 1.712, 1.713], "mean_distance_from_P_to_its_3_nearest_O_Å": [1.53, 1.53, 1.53]}, "charge_0": {"change_in_formation_energy_meV": [0, 0, 2], "mean_distance_from_C_to_its_1_nearest_P_Å": [1.639, 1.638, 1.637], "mean_distance_from_P_to_its_3_nearest_O_Å": [1.571, 1.572, 1.572]}, "(+1/0)_above_the_valence_band_eV": [3.238, 3.237, 3.234]}, "biaxial_strain_on_(0 0 1)": {"strain_%": [-2.0, -1.0, 0.0, 1.0, 2.0], "stress_GPa": [-1.82, -0.88, 0.0, 0.78, 1.53], "volume_change_per_unit_strain": 1.85, "band_gap_eV": [7.834, 7.768, 7.702, 7.633, 7.55], "rise_of_the_valence_top_beyond_its_mean_slope_meV": [-1, -1, 0, 4, 21], "charge_+1": {"change_in_formation_energy_meV": [-17, -8, 0, 12, 37], "the_same_at_the_conduction_band_meV": [115, 57, 0, -58, -115], "mean_distance_from_C_to_its_1_nearest_P_Å": [1.71, 1.711, 1.712, 1.713, 1.714], "mean_distance_from_P_to_its_3_nearest_O_Å": [1.53, 1.53, 1.53, 1.53, 1.53]}, "charge_0": {"change_in_formation_energy_meV": [4, 1, 0, 0, 3], "mean_distance_from_C_to_its_1_nearest_P_Å": [1.639, 1.639, 1.638, 1.636, 1.634], "mean_distance_from_P_to_its_3_nearest_O_Å": [1.571, 1.572, 1.572, 1.572, 1.573]}, "(+1/0)_above_the_valence_band_eV": [3.258, 3.247, 3.237, 3.226, 3.203]}, "uniaxial_stress_along_[1 0 0]_unless_another_is_named": {"strain_%": [-1.0, 0.0, 1.0], "stress_GPa": [-0.8, 0.0, 0.8], "volume_change_per_unit_strain": 0.89, "band_gap_eV": [7.733, 7.702, 7.657], "rise_of_the_valence_top_beyond_its_mean_slope_meV": [0, 0, 13], "charge_+1": {"direction": ["[1 1 0]", null, "[0 1 0]"], "change_in_formation_energy_meV": [-24, 0, -4], "the_same_at_the_conduction_band_meV": [7, 0, -49], "mean_distance_from_C_to_its_1_nearest_P_Å": [1.713, 1.712, 1.714], "mean_distance_from_P_to_its_3_nearest_O_Å": [1.53, 1.53, 1.53]}, "charge_0": {"direction": ["[1 1 0]", null, "[0 1 0]"], "change_in_formation_energy_meV": [-24, 0, -17], "mean_distance_from_C_to_its_1_nearest_P_Å": [1.638, 1.638, 1.637], "mean_distance_from_P_to_its_3_nearest_O_Å": [1.572, 1.572, 1.572]}, "(+1/0)_above_the_valence_band_eV": [3.237, 3.237, 3.224]}}, "run_times": ["HSE06 relaxation and search for lower states of the perfect supercell, in the DFT code (144 atoms): 24 s on one H200.", "HSE06 relaxation and search for lower states, in the DFT code, 2 runs (144 atoms): 27 to 30 s each on one H100.", "HSE06 relaxations and searches for lower states under strain of the perfect supercell, in the DFT code, 2 runs (144 atoms): 36 to 37 s each on one H100.", "HSE06 relaxations and searches for lower states under strain of the perfect supercell, in the DFT code, 2 runs (144 atoms): 38 to 68 s each on one H200.", "HSE06 relaxations and searches for lower states under strain, in the DFT code, 2 runs (144 atoms): 154 to 161 s each on one H100.", "DD-r²SCAN relaxation and search for lower states of the perfect supercell, in the DFT code (144 atoms): 47 s on one H200.", "DD-r²SCAN relaxation and search for lower states, in the DFT code, 2 runs (144 atoms): 34 to 46 s each on one H100.", "r²SCAN relaxation and search for lower states of the perfect supercell, in the DFT code (144 atoms): 97 s on 8 vCPUs (AMD EPYC).", "r²SCAN relaxation and search for lower states, in the DFT code, 2 runs (144 atoms): 158 to 211 s each on 8 vCPUs (AMD EPYC, Intel Xeon)."]}